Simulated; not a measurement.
{"series": "The (100) films of CoSi (B20) with both faces ending in Co and Si that, as cut, lies 1.32 Å above the next layer, of Co and Si", "what_changes": "the thickness", "about": "These values are gathered from the members' own records, and the series may have further members that aren't given here. A pair of members is compared in the methods that have both. The methods disagree on it if two put it in opposite orders, each by more than any stated margin, and it's otherwise too close to tell if one is within that margin. Signs are counted likewise. A percentage is null where the mean size is within the margin. Agreement between methods doesn't show that they're right.", "quantities": [{"quantity": "the ballistic conductance per area along [010], in 1/(fΩ m²)", "methods_and_checks": ["Plane-wave DFT in VASP, for perfect, free-standing cuts through the crystal, relaxed in r²SCAN in their shortest repeat, and scaled to each other method's lattice. Sizes are nominal. The ballistic conductance counts the open channels at 300 K, and isn't a resistivity. It hasn't been checked against measurements."], "members": [{"member": "0.44 nm, of Co4Si4", "note": "It has moments in r²SCAN, unlike the bulk in these runs. r²SCAN tends to overestimate a metal's moments, so they may be too large or spurious. The methods differ by over half on the largest moment, which is part of their spread.", "r²SCAN": 0.19, "PBEsol": 0.566, "RPBE": 0.523}, {"member": "0.66 nm, of Co6Si6", "note": "It has moments in r²SCAN, unlike the bulk in these runs. r²SCAN tends to overestimate a metal's moments, so they may be too large or spurious. The methods differ by over half on the largest moment, which is part of their spread.", "r²SCAN": 0.292, "PBEsol": 0.383, "RPBE": 0.405}, {"member": "1.10 nm, of Co10Si10", "note": "It has moments in r²SCAN, unlike the bulk in these runs. r²SCAN tends to overestimate a metal's moments, so they may be too large or spurious. The methods differ by over half on the largest moment, which is part of their spread.", "r²SCAN": 0.118, "PBEsol": 0.3, "RPBE": 0.281}, {"member": "1.75 nm, of Co16Si16", "note": "It has moments in r²SCAN, unlike the bulk in these runs. r²SCAN tends to overestimate a metal's moments, so they may be too large or spurious. The methods differ by over half on the largest moment, which is part of their spread.", "r²SCAN": 0.163, "PBEsol": 0.2, "RPBE": 0.202}, {"member": "3.07 nm, of Co28Si28", "note": "It has moments in r²SCAN, unlike the bulk in these runs. r²SCAN tends to overestimate a metal's moments, so they may be too large or spurious. The methods differ by over half on the largest moment, which is part of their spread. In RPBE the conductance changes by over half within 0.1 eV of the chemical potential, so a small error in the levels would move it much.", "r²SCAN": 0.121, "PBEsol": 0.142, "RPBE": 0.148}], "agreement": {"margin": 0.002, "all methods": {"on_each_member's_sign": {"agree": 5, "disagree": 0}, "on_each_pair's_order": {"agree": 7, "disagree": 3}}, "PBEsol against r²SCAN": {"on_each_member's_sign": {"agree": 5, "disagree": 0}, "on_each_pair's_order": {"agree": 7, "disagree": 3}, "mean_difference": 0.141, "mean_absolute_difference_as_percent_of_the_mean_size": 80.0, "mean_absolute_difference_in_changes_between_members_as_percent_of_their_mean_size": 205.0}, "RPBE against r²SCAN": {"on_each_member's_sign": {"agree": 5, "disagree": 0}, "on_each_pair's_order": {"agree": 7, "disagree": 3}, "mean_difference": 0.135, "mean_absolute_difference_as_percent_of_the_mean_size": 76.4, "mean_absolute_difference_in_changes_between_members_as_percent_of_their_mean_size": 176.5}}}, {"quantity": "the ballistic conductance per area along [001], in 1/(fΩ m²)", "methods_and_checks": ["Plane-wave DFT in VASP, for perfect, free-standing cuts through the crystal, relaxed in r²SCAN in their shortest repeat, and scaled to each other method's lattice. Sizes are nominal. The ballistic conductance counts the open channels at 300 K, and isn't a resistivity. It hasn't been checked against measurements."], "members": [{"member": "0.44 nm, of Co4Si4", "note": "It has moments in r²SCAN, unlike the bulk in these runs. r²SCAN tends to overestimate a metal's moments, so they may be too large or spurious. The methods differ by over half on the largest moment, which is part of their spread.", "r²SCAN": 0.269, "PBEsol": 0.663, "RPBE": 0.53}, {"member": "0.66 nm, of Co6Si6", "note": "It has moments in r²SCAN, unlike the bulk in these runs. r²SCAN tends to overestimate a metal's moments, so they may be too large or spurious. The methods differ by over half on the largest moment, which is part of their spread.", "r²SCAN": 0.322, "PBEsol": 0.474, "RPBE": 0.503}, {"member": "1.10 nm, of Co10Si10", "note": "It has moments in r²SCAN, unlike the bulk in these runs. r²SCAN tends to overestimate a metal's moments, so they may be too large or spurious. The methods differ by over half on the largest moment, which is part of their spread.", "r²SCAN": 0.168, "PBEsol": 0.262, "RPBE": 0.254}, {"member": "1.75 nm, of Co16Si16", "note": "It has moments in r²SCAN, unlike the bulk in these runs. r²SCAN tends to overestimate a metal's moments, so they may be too large or spurious. The methods differ by over half on the largest moment, which is part of their spread.", "r²SCAN": 0.185, "PBEsol": 0.204, "RPBE": 0.173}, {"member": "3.07 nm, of Co28Si28", "note": "It has moments in r²SCAN, unlike the bulk in these runs. r²SCAN tends to overestimate a metal's moments, so they may be too large or spurious. The methods differ by over half on the largest moment, which is part of their spread. In RPBE the conductance changes by over half within 0.1 eV of the chemical potential, so a small error in the levels would move it much.", "r²SCAN": 0.127, "PBEsol": 0.135, "RPBE": 0.123}], "agreement": {"margin": 0.002, "all methods": {"on_each_member's_sign": {"agree": 5, "disagree": 0}, "on_each_pair's_order": {"agree": 8, "disagree": 2}}, "PBEsol against r²SCAN": {"on_each_member's_sign": {"agree": 5, "disagree": 0}, "on_each_pair's_order": {"agree": 8, "disagree": 2}, "mean_difference": 0.133, "mean_absolute_difference_as_percent_of_the_mean_size": 62.3, "mean_absolute_difference_in_changes_between_members_as_percent_of_their_mean_size": 184.3}, "RPBE against r²SCAN": {"on_each_member's_sign": {"agree": 5, "disagree": 0}, "on_each_pair's_order": {"agree": 8, "disagree": 2}, "mean_difference": 0.102, "mean_absolute_difference_as_percent_of_the_mean_size": 50.8, "mean_absolute_difference_in_changes_between_members_as_percent_of_their_mean_size": 148.9}}}, {"quantity": "the excess energy over the bulk and any surplus element, for the nominal surface, as a mean of both faces, in J/m²", "methods_and_checks": ["Plane-wave DFT in VASP, for perfect, free-standing cuts through the crystal, relaxed in r²SCAN in their shortest repeat, and scaled to each other method's lattice. Sizes are nominal. The ballistic conductance counts the open channels at 300 K, and isn't a resistivity. It hasn't been checked against measurements."], "members": [{"member": "0.44 nm, of Co4Si4", "note": "It has moments in r²SCAN, unlike the bulk in these runs. r²SCAN tends to overestimate a metal's moments, so they may be too large or spurious. The methods differ by over half on the largest moment, which is part of their spread.", "r²SCAN": 2.52, "PBEsol": 2.91, "RPBE": 2.25}, {"member": "0.66 nm, of Co6Si6", "note": "It has moments in r²SCAN, unlike the bulk in these runs. r²SCAN tends to overestimate a metal's moments, so they may be too large or spurious. The methods differ by over half on the largest moment, which is part of their spread.", "r²SCAN": 2.55, "PBEsol": 2.96, "RPBE": 2.29}, {"member": "1.10 nm, of Co10Si10", "note": "It has moments in r²SCAN, unlike the bulk in these runs. r²SCAN tends to overestimate a metal's moments, so they may be too large or spurious. The methods differ by over half on the largest moment, which is part of their spread.", "r²SCAN": 2.58, "PBEsol": 3.0, "RPBE": 2.33}, {"member": "1.75 nm, of Co16Si16", "note": "It has moments in r²SCAN, unlike the bulk in these runs. r²SCAN tends to overestimate a metal's moments, so they may be too large or spurious. The methods differ by over half on the largest moment, which is part of their spread.", "r²SCAN": 2.6, "PBEsol": 3.0, "RPBE": 2.32}, {"member": "3.07 nm, of Co28Si28", "note": "It has moments in r²SCAN, unlike the bulk in these runs. r²SCAN tends to overestimate a metal's moments, so they may be too large or spurious. The methods differ by over half on the largest moment, which is part of their spread. In RPBE the conductance changes by over half within 0.1 eV of the chemical potential, so a small error in the levels would move it much.", "r²SCAN": 2.6, "PBEsol": 3.0, "RPBE": 2.33}], "agreement": {"margin": 0.03, "all methods": {"on_each_member's_sign": {"agree": 5, "disagree": 0}, "on_each_pair's_order": {"agree": 4, "disagree": 0, "too_close_to_tell": 6}}, "PBEsol against r²SCAN": {"on_each_member's_sign": {"agree": 5, "disagree": 0}, "on_each_pair's_order": {"agree": 5, "disagree": 0, "too_close_to_tell": 5}, "mean_difference": 0.404, "mean_absolute_difference_as_percent_of_the_mean_size": 15.7, "mean_absolute_difference_in_changes_between_members_as_percent_of_their_mean_size": 33.3}, "RPBE against r²SCAN": {"on_each_member's_sign": {"agree": 5, "disagree": 0}, "on_each_pair's_order": {"agree": 4, "disagree": 0, "too_close_to_tell": 6}, "mean_difference": -0.266, "mean_absolute_difference_as_percent_of_the_mean_size": 10.4, "mean_absolute_difference_in_changes_between_members_as_percent_of_their_mean_size": 33.3}}}]}